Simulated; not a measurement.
{"formula": "Ba3MnPuS6", "space_group": "R-3c", "property": "orbital make-up of the electronic states", "method": {"name": "r²SCAN+rVV10, with Löwdin's projections of the states", "program": "our DFT code", "known_error": "In our tests on 61 crystals, our DFT code and VASP agreed within 0.05 eV on a centre and 1 point on a share nine times in ten, but another choice of orbitals often changes a share by 10 to 60% of itself, and typically moves a centre by 0.1 eV, or by 0.3 for an early metal's d and 0.7 for a metal's p."}, "notes": ["Our DFT code projects the states on free atoms' orbitals, made orthogonal by Löwdin's method, and our own script averages over energy, so counts and shares are approximate.", "A shell's centre is the mean energy of the middle 80% of its filled states, over all its element's atoms, and its marks are the means around their 10% and 90% points. Its count includes its share of the bonds, so a formally empty shell has one too.", "Energies are from the Fermi level, and states are counted down to −12 eV, or −17 for Ba 5p, Pu 6d and S 3p. A shell may have gaps between its marks, so its centre is a mean and needn't be a level. Weight in a distant band can pull a mark far out, and the centre too.", "In reality the 5f states of Pu are much changed by spin–orbit coupling and by correlation, which are left out, so their figures are only a rough guide.", "Densities of states are of both spins, and are converged to about 5%, except beside narrow peaks and in dips. Those at the Fermi level are averaged over about 0.1 eV, so beside a steep edge they take in its tail.", "The rest of the states lies in shells that aren't named, such as most elements' outer s, or in no orbital, as between the atoms. Most metals' empty p shells aren't projected on, so their neighbours' counts and shares take in part of that weight.", "The empty d shell of Ba is projected on for the shares, and not for the counts.", "The d shells of Ba and Pu are wide enough to take in part of the neighbours' states, so their weight in the filled states and at the Fermi level can be too high.", "These states are calculated without spin–orbit coupling, which would split Ba 5p.", "The remaining notes are on the crystal's structure and ground state.", "A partly filled 5f shell has several states in r²SCAN, and a calculation can end in one that is up to 0.1 eV per atom above the lowest, with another gap and another ranking of the magnetic orders.", "r²SCAN puts the filled 5f levels of plutonium too high and the empty ones too low, which can close a gap, and then makes its magnetic order unreliable.", "The ground state's two gaps alone don't show whether spin–orbit coupling has inverted the bands.", "Without a U, r²SCAN+rVV10 can turn an insulating sulfide or selenide with moments into a metal, as r²SCAN did GaV₄S₈ in our tests, though most such metals had no gap in HSE06 either.", "r²SCAN+rVV10 can give a metal moments that are too large, or that the real one lacks, and can choose the wrong order."], "caution": "The crystal's structure or ground state is in some doubt; see the notes after the results.", "values": {"filled_shells": {"Ba 5p": {"electrons_per_atom": 6.0, "centre_eV": -12.85, "lower_mark_eV": -13.7, "upper_mark_eV": -11.7}, "Mn 3d": {"electrons_per_atom": 5.3, "centre_eV": -3.19, "lower_mark_eV": -4.2, "upper_mark_eV": -1.1}, "Pu 6d": {"electrons_per_atom": 2.4, "centre_eV": null, "lower_mark_eV": null, "upper_mark_eV": -2.1}, "Pu 5f": {"electrons_per_atom": 5.1, "centre_eV": -1.88, "lower_mark_eV": -2.9, "upper_mark_eV": -0.8}, "S 3p": {"electrons_per_atom": 5.1, "centre_eV": -2.68, "lower_mark_eV": -4.2, "upper_mark_eV": -1.3}}, "states_at_the_fermi_level_per_eV_per_atom": 0.38, "mean_states_per_eV_per_atom_in_ranges_from_the_fermi_level": {"−1.5 to 0 eV": 0.39, "−0.3 to 0 eV": 0.26, "0 to 0.3 eV": 0.56, "0 to 1.5 eV": 0.26}, "shares_at_the_fermi_level_percent": {"Pu 5f": 79, "S 3p": 14, "Mn 3d": 4, "Ba 5d": 2, "the rest": 1}, "states_at_the_fermi_level_per_eV_per_atom_of_its_element": {"Ba 5d": 0.027, "Mn 3d": 0.18, "Pu 6d": 0.009, "Pu 5f": 3.35, "S 3p": 0.096}}, "structure": {"cell": {"a": 11.982, "c": 13.685}, "sites": [["Ba", "18e", 0.3791, 0, 0.25], ["Mn", "6b", 0, 0, 0], ["Pu", "6a", 0, 0, 0.25], ["S", "36f", 0.0261, 0.1796, 0.385]], "relaxed_in": "r²SCAN+rVV10", "starting_structure": "a guess, made by putting other elements into another crystal's structure, and relaxing or resizing it with learned potentials"}, "ground_state": {"method": "r²SCAN+rVV10", "program": "our DFT code", "energy_above_hull_meV_per_atom": 0, "magnetic_order": "ferromagnetic", "kind_of_order_is_decided_in_this_method": false}, "notes_on_the_results": {"notes": ["Part of Pu 6d lies far down, among the s bands, which pull its lower mark down to −13.0 eV, and can pull its centre too, which comes out at −5.38 eV, so neither is given as a value.", "Within 1.5 eV of the Fermi level the density of states, per eV and atom and averaged over about 0.1 eV, is highest (1.07) at −1.35 eV. Unaveraged, it is under 0.002, as in a gap or a very light band, from about +0.55 to +1.30 eV.", "The remaining notes are on the crystal's structure and ground state.", "The ground state's moments on plutonium are the spins alone, without the orbital moments that spin–orbit coupling brings. The real moments on plutonium, and their order, may be quite different, or they may vanish.", "The magnetic order is undecided, since the lowest states are too close to rank with confidence."]}, "run_times": {"this_property": ["Our DFT code, r²SCAN+rVV10 single point with density of states, 2 runs (22 atoms, 5×5×5 k-mesh, 8×8×8 k-mesh for the density of states, spin-polarised): 99 s to 2.4 min each on 16 vCPUs.", "Of these, the runs added for the analysis of the shells (methods run: r²SCAN+rVV10) used 26 vCPU-minutes.", "Of these, the runs added for the analysis of the Fermi level (methods run: r²SCAN+rVV10) used 38 vCPU-minutes.", "A calculation may also rest on runs that weren't added for it."]}}